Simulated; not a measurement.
{"material": "Pm-3m LaMg(110) on R-3m BaGeF₆(11-20)", "family": "metals on semiconductors and insulators", "design": {"substrate": "BaGeF6", "film": "LaMg", "fit": 1}, "method": "One abrupt interface between two stoichiometric slabs in vacuum, at 0 K, with the film strained to the substrate. Indices are on the axes of each space group's standard setting. Each crystal was relaxed beforehand in r²SCAN+rVV10 in VASP. The learned potential PET-MAD ranked its faces and endings, and with D3 chose the arrangement, and but for magnetic metals and some other magnets set the film's thinning and inner displacements and each slab's far face, which DFT holds as they are. r²SCAN+rVV10 in our DFT code (PAW, 480 eV, dipole correction) relaxed up to 6 Å on each side of the interface, and the same atoms of each slab alone, for up to three pairs of endings. The values are those of the pair with the highest work of separation less the cost of its two cuts, which is the potential's less what the bare slabs gain in DFT. Band edges are those of the unstrained bulk crystals in HSE06, plus any spin–orbit shift from r²SCAN in VASP, lined up by the atoms' potentials in each slab's middle, and followed to the interface along any field there.", "check_against_measurements": {"summary": "The barriers were compared with published measurements on 249 pairs, whatever face was measured and with a pair's two barriers related by its measured gap, and were 0.45 eV off for electrons and 0.53 for holes (root mean square), with the largest misses on wide gaps. Their differences between two substrates under one metal beat predicting none, though for electrons only narrowly without the gaps of over 5 eV, but those between two metals on one substrate didn't: they were 0.44 eV off against 0.38, though 70% of those measured at 0.2 eV or more had the right sign. The works were compared with those of 62 pairs, mostly from liquid drops on ceramics or glass and then raised by 28% (the median by which the solid metals' calculated surface energies exceed their liquids' measured surface tensions), and were 0.76 J/m² too high on average, most of all on nitrides, SiC and diamond, and their differences were worse than predicting none (1.04 against 0.54 J/m²). The dipole is unchecked. Where two metals' barriers were calculated to differ by 0.65 eV or more, the measured difference was typically a third of that, so a ranking of metals is the calculation's, and may not hold in real contacts. The 25 electron barriers that were calculated at 0.6 eV or less, with 1.5 eV or more for holes, were 0.5 eV too low on average. About a fifth of the library was added after this comparison: most of its magnets, ordered alloys and semimetals, every crystal of over 24 atoms, and those with Pr, Nd or a noble gas. Eleven electron barriers with those metals, seven of them Cr's, were then 0.77 eV off, or 0.43 without Cr on BN, which was 2.2 eV too low. Three more were stopped unfinished.", "properties": {"electron barrier": {"bar": "missed, with an error in a change of substrate of 0.63 eV, against a bar of 0.40 and 1.31 for predicting no change", "least_change_taken_as_resolved": "0.65 eV"}, "hole barrier": {"bar": "missed, with an error in a change of substrate of 0.80 eV, against a bar of 0.40 and 1.71 for predicting no change", "least_change_taken_as_resolved": "0.8 eV"}}, "failed": {"a barrier's change between two metals on one substrate": "an error of 0.44 eV, against a bar of 0.40 and 0.38 for predicting no change", "work of separation": "an error in a change of 1.04 J/m², against a bar of 0.45 and 0.54 for predicting no change"}}, "known_limit": "Against measurements of liquid metals on crystals with a gap, this method's works of separation did worse than predicting no change. They are those of ideal, clean faces, and can be many times the measured ones, above all on diamond, SiC and nitrides.", "warnings": ["Nothing tests how far the two crystals would react in time, or whether this interface could be grown. Other faces, endings or oxygen contents can give very different values."], "substrate": {"formula": "BaGeF6", "space_group": "R-3m", "lattice_lengths_A": [7.271, 7.271, 7.058], "face": "(11-20)", "cells_in_the_ending": 1, "outer_planes_before_relaxing": "F₂, BaGeF₂ at 1.3 Å, F₂ at 2.5 Å", "on_the_relaxed_bare_face": "each element's outermost atom lies at a depth of 0.0 Å for F, 1.2 Å for Ge and 1.4 Å for Ba", "hse06_gap_eV": 8.56, "r2scan_rvv10_gap_without_spin_orbit_coupling_eV": 7.0, "spin_orbit_coupling_included": true, "bare_ionisation_energy_eV": 10.69, "bare_electron_affinity_eV": 2.14}, "film": {"formula": "LaMg", "space_group": "Pm-3m", "lattice_lengths_A": [3.963, 3.963, 3.963], "face": "(110)", "cells_in_the_ending": 1, "outer_planes_before_relaxing": "LaMg, LaMg at 2.8 Å", "on_the_relaxed_bare_face": "each element's outermost atom lies at a depth of 0.0 Å for Mg and 0.2 Å for La", "note": "The lattice lengths are the unstrained crystal's, and the bare levels the strained film's.", "bare_work_function_eV": 3.32}, "fit": "5 cells of LaMg(110) on 4 of BaGeF₆(11-20), with [1-11] along [0001], in 118.5 Å² and 210 atoms; the film is strained by +3.8% and +2.8% in the plane and −1.6% along its normal", "values": {"electron_barrier_eV": 0.51, "hole_barrier_eV": 8.05, "work_of_separation_J_per_m2": 0.45, "shortest_distance_across_A": 2.26, "interface_dipole_eV": 0.67}, "standard_errors": {}, "definitions": {"electron_barrier_eV": "The substrate's conduction edge less the Fermi level.", "hole_barrier_eV": "The Fermi level less the substrate's valence edge.", "work_of_separation_J_per_m2": "The energy to part the interface into two relaxed slabs, with the film still strained.", "shortest_distance_across_A": "The shortest distance between an atom of the substrate and one of the film.", "interface_dipole_eV": "How far joining raises the film's levels against the substrate's, from where a common vacuum level puts them."}, "search": ["the learned potential PET-MAD, with D3's dispersion, relaxed 32 placings, and has a work of separation of 0.92 J/m² for this one", "BaGeF₆ ends, before relaxing and in one cell of its face, in F₂, BaGeF₂ at 1.3 Å, F₂ at 2.5 Å", "LaMg ends, before relaxing and in one cell of its face, in LaMg, LaMg at 2.8 Å"], "other_endings": [], "bonding": "shortest distance across 2.26 Å (Mg–F, the film's atom first); contacts within 1.17 times their covalent radii and 0.7 Å of both atoms' shortest: Mg–F 1.7 per nm² at 2.26–2.27 Å, La–F 6.8 per nm² at 2.66–2.92 Å, Mg–Ba 0.8 per nm² at 3.81 Å", "structure": {"cell_A": [[3.451, 6.157, 0.0], [-15.798, 6.157, 0.0], [0.0, 0.0, 44.8]], "symbols": "F F Ba Ge F F F F F F Ba Ge F F F F F F Ba Ge F F F F F F Ba Ge F F F F F F Ba Ge F F F F F F Ba Ge F F F F F F Ba Ge F F F F F F Ba Ge F F F F F F Ba Ge F F F F F F Ba Ge F F F F F F Ba Ge F F F F F F Ba Ge F F F F F F Ba Ge F F F F F F Ba Ge F F F F F F Ba Ge F F F F F F Ba Ge F F F F F F Ba Ge F F F F F F Ba Ge F F F F F F Ba Ge F F F F F F Ba Ge F F F F La Mg La Mg La Mg La Mg La Mg La Mg La Mg La Mg La Mg La Mg La Mg La Mg La Mg La Mg La Mg La Mg La Mg La Mg La Mg La Mg La Mg La Mg La Mg La Mg La Mg", "substrate_atoms": 160, "positions_from_the_learned_potential_A": [[-8.14, 9.94, 7.2], [-10.38, 8.53, 7.21], [-6.17, 6.15, 8.56], [-9.26, 9.23, 8.39], [-8.43, 7.61, 8.42], [-10.08, 10.86, 8.42], [-10.37, 8.62, 9.7], [-8.15, 9.85, 9.7], [-7.43, 6.74, 10.91], [-11.09, 11.73, 10.91], [-6.85, 9.23, 12.1], [-8.58, 6.16, 12.17], [-9.21, 10.67, 12.15], [-9.31, 7.8, 12.15], [-11.1, 11.73, 13.41], [-7.42, 6.74, 13.41], [-8.1, 9.82, 14.53], [-10.42, 8.65, 14.53], [-6.17, 6.16, 15.79], [-9.26, 9.24, 15.79], [-8.52, 7.59, 15.79], [-10.0, 10.88, 15.79], [-10.42, 8.65, 17.04], [-8.1, 9.82, 17.04], [-7.42, 6.74, 18.17], [-11.1, 11.73, 18.17], [-6.86, 9.23, 19.27], [-8.58, 6.15, 19.39], [-9.18, 10.69, 19.46], [-9.34, 7.78, 19.47], [-11.07, 11.69, 20.69], [-7.45, 6.77, 20.69], [-8.11, 9.82, 21.89], [-10.42, 8.66, 21.9], [-10.98, 6.16, 22.82], [-9.26, 9.24, 23.14], [-8.5, 7.59, 23.2], [-10.01, 10.88, 23.22], [-10.43, 8.6, 24.41], [-8.08, 9.87, 24.4], [-6.78, 3.78, 7.2], [-5.57, 8.53, 7.21], [-1.36, 6.15, 8.56], [-4.45, 9.23, 8.39], [-3.62, 7.61, 8.42], [-8.72, 4.7, 8.42], [-5.56, 8.62, 9.7], [-6.79, 3.69, 9.7], [-2.62, 6.74, 10.91], [-9.73, 5.57, 10.91], [-5.49, 3.08, 12.1], [-3.77, 6.16, 12.17], [-7.85, 4.51, 12.15], [-4.5, 7.8, 12.15], [-9.74, 5.57, 13.41], [-2.61, 6.74, 13.41], [-6.74, 3.67, 14.53], [-5.61, 8.65, 14.53], [-1.36, 6.16, 15.79], [-7.9, 3.08, 15.79], [-3.71, 7.59, 15.79], [-8.63, 4.73, 15.79], [-5.61, 8.65, 17.04], [-6.74, 3.67, 17.04], [-2.61, 6.74, 18.17], [-9.74, 5.57, 18.17], [-5.49, 3.06, 19.27], [-3.77, 6.15, 19.4], [-7.82, 4.52, 19.48], [-4.52, 7.78, 19.5], [-9.7, 5.51, 20.69], [-2.66, 6.75, 20.72], [-6.85, 3.49, 22.09], [-5.7, 8.52, 22.27], [-6.26, 6.01, 22.88], [-4.5, 9.15, 23.42], [-3.77, 7.49, 23.6], [-8.74, 4.64, 23.44], [-5.58, 8.66, 24.86], [-6.74, 3.68, 24.62], [-12.96, 9.94, 7.2], [0.61, 2.37, 7.21], [-10.98, 6.15, 8.56], [-14.07, 9.23, 8.39], [-13.24, 7.61, 8.42], [0.9, 4.7, 8.42], [0.62, 2.46, 9.7], [-12.96, 9.85, 9.7], [-12.24, 6.74, 10.91], [-0.1, 5.57, 10.91], [-11.67, 9.23, 12.1], [-13.39, 6.16, 12.17], [1.78, 4.51, 12.15], [-14.12, 7.8, 12.15], [-0.11, 5.57, 13.41], [-12.23, 6.74, 13.41], [-12.91, 9.82, 14.53], [0.57, 2.49, 14.53], [-10.99, 6.16, 15.79], [1.73, 3.08, 15.79], [-13.34, 7.59, 15.79], [0.99, 4.73, 15.79], [0.57, 2.49, 17.04], [-12.91, 9.82, 17.04], [-12.23, 6.74, 18.17], [-0.11, 5.57, 18.17], [-11.66, 9.24, 19.28], [-13.39, 6.16, 19.39], [1.81, 4.53, 19.5], [-14.15, 7.79, 19.49], [-0.06, 5.56, 20.72], [-12.27, 6.79, 20.69], [-12.82, 9.99, 22.27], [0.67, 2.71, 22.12], [-15.69, 6.33, 22.87], [-14.01, 9.34, 23.44], [-13.22, 7.7, 23.43], [1.07, 4.85, 23.66], [0.6, 2.5, 24.65], [-12.91, 9.83, 24.87], [-1.97, 3.78, 7.2], [-4.21, 2.37, 7.21], [-12.34, 12.31, 8.56], [-3.09, 3.07, 8.39], [-2.26, 1.45, 8.42], [-3.91, 4.7, 8.42], [-4.19, 2.46, 9.7], [-1.97, 3.69, 9.7], [-1.26, 0.59, 10.91], [-4.92, 5.57, 10.91], [-0.68, 3.08, 12.1], [1.05, 6.16, 12.17], [-3.04, 4.51, 12.15], [-3.13, 1.64, 12.15], [-4.93, 5.57, 13.41], [-1.25, 0.59, 13.41], [-1.93, 3.67, 14.53], [-4.25, 2.49, 14.53], [-0.0, 0.0, 15.79], [-3.09, 3.08, 15.79], [-2.35, 1.43, 15.79], [-3.82, 4.73, 15.79], [-4.25, 2.49, 17.04], [-1.93, 3.67, 17.04], [-1.25, 0.59, 18.17], [-4.93, 5.57, 18.17], [-0.68, 3.09, 19.26], [1.05, 6.16, 19.4], [-3.02, 4.52, 19.46], [-3.15, 1.64, 19.47], [-4.93, 5.51, 20.67], [-1.24, 0.64, 20.67], [-1.91, 3.67, 21.84], [-4.27, 2.49, 21.86], [-1.36, 6.16, 22.92], [-3.08, 3.08, 23.05], [-2.33, 1.43, 23.12], [-3.83, 4.73, 23.13], [-4.2, 2.5, 24.39], [-1.96, 3.66, 24.37], [2.17, 5.54, 37.55], [0.44, 2.46, 37.6], [-14.47, 6.77, 34.92], [-2.17, 1.23, 34.93], [2.16, 5.54, 32.18], [0.44, 2.46, 32.18], [-14.53, 6.81, 29.53], [-2.28, 1.15, 29.35], [1.96, 5.31, 26.75], [0.4, 2.06, 26.78], [-3.06, 3.07, 37.55], [-1.34, 6.16, 37.6], [-0.45, 4.31, 34.92], [-3.95, 4.92, 34.93], [-3.07, 3.08, 32.18], [-1.34, 6.15, 32.18], [-0.46, 4.17, 29.45], [-3.91, 4.97, 29.36], [-3.07, 3.08, 26.65], [-1.36, 6.17, 27.02], [-10.07, 4.31, 37.55], [-8.34, 7.39, 37.6], [-7.46, 5.54, 34.92], [-10.96, 6.15, 34.93], [-10.08, 4.31, 32.18], [-8.35, 7.39, 32.18], [-7.48, 5.42, 29.52], [-11.0, 6.14, 29.31], [-10.31, 4.16, 26.58], [-8.27, 7.02, 26.93], [-4.84, 6.77, 37.55], [-6.57, 3.69, 37.6], [-2.23, 8.0, 34.92], [-5.73, 8.62, 34.93], [-4.85, 6.77, 32.18], [-6.57, 3.69, 32.18], [-2.28, 8.11, 29.45], [-5.86, 8.58, 29.39], [-4.7, 7.01, 26.81], [-6.55, 4.05, 26.76], [-11.85, 8.0, 37.55], [-10.12, 11.08, 37.6], [-9.24, 9.23, 34.92], [-12.74, 9.85, 34.93], [-11.85, 8.0, 32.18], [-10.13, 11.08, 32.18], [-9.27, 9.21, 29.38], [-12.72, 9.83, 29.37], [-11.65, 8.13, 26.59], [-10.25, 11.44, 26.92]], "relaxed_positions_A": [[-8.14, 9.94, 7.2], [-10.38, 8.53, 7.21], [-6.17, 6.15, 8.56], [-9.26, 9.23, 8.39], [-8.43, 7.61, 8.42], [-10.08, 10.86, 8.42], [-10.37, 8.62, 9.7], [-8.15, 9.85, 9.7], [-7.43, 6.74, 10.91], [-11.09, 11.73, 10.91], [-6.85, 9.23, 12.1], [-8.58, 6.16, 12.17], [-9.21, 10.67, 12.15], [-9.31, 7.8, 12.15], [-11.1, 11.73, 13.41], [-7.42, 6.74, 13.41], [-8.1, 9.82, 14.53], [-10.42, 8.65, 14.53], [-6.17, 6.16, 15.79], [-9.26, 9.24, 15.79], [-8.52, 7.59, 15.79], [-10.0, 10.88, 15.79], [-10.42, 8.65, 17.04], [-8.1, 9.82, 17.04], [-7.42, 6.74, 18.17], [-11.1, 11.73, 18.17], [-6.85, 9.22, 19.45], [-8.58, 6.15, 19.41], [-9.2, 10.68, 19.43], [-9.32, 7.79, 19.43], [-11.09, 11.73, 20.67], [-7.43, 6.74, 20.67], [-8.12, 9.83, 21.78], [-10.4, 8.65, 21.78], [-10.98, 6.16, 23.01], [-9.26, 9.24, 23.06], [-8.52, 7.59, 23.08], [-10.0, 10.89, 23.08], [-10.48, 8.63, 24.25], [-8.04, 9.84, 24.25], [-6.78, 3.78, 7.2], [-5.57, 8.53, 7.21], [-1.36, 6.15, 8.56], [-4.45, 9.23, 8.39], [-3.62, 7.61, 8.42], [-8.72, 4.7, 8.42], [-5.56, 8.62, 9.7], [-6.79, 3.69, 9.7], [-2.62, 6.74, 10.91], [-9.73, 5.57, 10.91], [-5.49, 3.08, 12.1], [-3.77, 6.16, 12.17], [-7.85, 4.51, 12.15], [-4.5, 7.8, 12.15], [-9.74, 5.57, 13.41], [-2.61, 6.74, 13.41], [-6.74, 3.67, 14.53], [-5.61, 8.65, 14.53], [-1.36, 6.16, 15.79], [-7.9, 3.08, 15.79], [-3.71, 7.59, 15.79], [-8.63, 4.73, 15.79], [-5.61, 8.65, 17.04], [-6.74, 3.67, 17.04], [-2.61, 6.74, 18.17], [-9.74, 5.57, 18.17], [-5.51, 3.07, 19.43], [-3.77, 6.15, 19.43], [-7.84, 4.51, 19.42], [-4.51, 7.79, 19.45], [-9.72, 5.55, 20.68], [-2.64, 6.73, 20.69], [-6.87, 3.6, 21.89], [-5.7, 8.55, 22.03], [-6.24, 6.06, 23.07], [-4.49, 9.15, 23.22], [-3.74, 7.51, 23.22], [-8.74, 4.63, 23.25], [-5.54, 8.56, 24.61], [-6.72, 3.65, 24.39], [-12.96, 9.94, 7.2], [0.61, 2.37, 7.21], [-10.98, 6.15, 8.56], [-14.07, 9.23, 8.39], [-13.24, 7.61, 8.42], [0.9, 4.7, 8.42], [0.62, 2.46, 9.7], [-12.96, 9.85, 9.7], [-12.24, 6.74, 10.91], [-0.1, 5.57, 10.91], [-11.67, 9.23, 12.1], [-13.39, 6.16, 12.17], [1.78, 4.51, 12.15], [-14.12, 7.8, 12.15], [-0.11, 5.57, 13.41], [-12.23, 6.74, 13.41], [-12.91, 9.82, 14.53], [0.57, 2.49, 14.53], [-10.99, 6.16, 15.79], [1.73, 3.08, 15.79], [-13.34, 7.59, 15.79], [0.99, 4.73, 15.79], [0.57, 2.49, 17.04], [-12.91, 9.82, 17.04], [-12.23, 6.74, 18.17], [-0.11, 5.57, 18.17], [-11.67, 9.25, 19.45], [-13.39, 6.16, 19.41], [1.79, 4.52, 19.45], [-14.13, 7.8, 19.42], [-0.09, 5.58, 20.69], [-12.26, 6.76, 20.68], [-12.82, 9.93, 22.03], [0.7, 2.56, 21.89], [-15.73, 6.26, 23.07], [-14.03, 9.32, 23.22], [-13.23, 7.69, 23.25], [1.02, 4.81, 23.23], [0.56, 2.51, 24.4], [-12.98, 9.92, 24.61], [-1.97, 3.78, 7.2], [-4.21, 2.37, 7.21], [-12.34, 12.31, 8.56], [-3.09, 3.07, 8.39], [-2.26, 1.45, 8.42], [-3.91, 4.7, 8.42], [-4.19, 2.46, 9.7], [-1.97, 3.69, 9.7], [-1.26, 0.59, 10.91], [-4.92, 5.57, 10.91], [-0.68, 3.08, 12.1], [1.05, 6.16, 12.17], [-3.04, 4.51, 12.15], [-3.13, 1.64, 12.15], [-4.93, 5.57, 13.41], [-1.25, 0.59, 13.41], [-1.93, 3.67, 14.53], [-4.25, 2.49, 14.53], [0.0, 0.0, 15.79], [-3.09, 3.08, 15.79], [-2.35, 1.43, 15.79], [-3.82, 4.73, 15.79], [-4.25, 2.49, 17.04], [-1.93, 3.67, 17.04], [-1.25, 0.59, 18.17], [-4.93, 5.57, 18.17], [-0.67, 3.09, 19.43], [1.05, 6.16, 19.43], [-3.04, 4.51, 19.42], [-3.14, 1.65, 19.42], [-4.95, 5.55, 20.66], [-1.22, 0.6, 20.66], [-1.91, 3.69, 21.75], [-4.26, 2.47, 21.75], [-1.36, 6.16, 23.13], [-3.09, 3.08, 22.97], [-2.33, 1.44, 22.97], [-3.85, 4.72, 22.98], [-4.19, 2.49, 24.27], [-1.98, 3.67, 24.27], [2.17, 5.55, 37.58], [0.45, 2.47, 37.62], [-14.46, 6.78, 34.95], [-2.17, 1.24, 34.96], [2.17, 5.55, 32.2], [0.44, 2.47, 32.2], [-14.53, 6.81, 29.48], [-2.31, 1.2, 29.44], [2.05, 5.36, 26.92], [0.32, 2.19, 26.63], [-3.06, 3.08, 37.58], [-1.33, 6.17, 37.62], [-0.44, 4.32, 34.95], [-3.95, 4.93, 34.96], [-3.06, 3.08, 32.2], [-1.34, 6.16, 32.2], [-0.43, 4.19, 29.45], [-3.89, 4.94, 29.44], [-3.08, 3.07, 26.62], [-1.36, 6.15, 26.93], [-10.07, 4.31, 37.58], [-8.34, 7.4, 37.62], [-7.45, 5.55, 34.95], [-10.96, 6.16, 34.96], [-10.07, 4.32, 32.2], [-8.35, 7.39, 32.2], [-7.47, 5.47, 29.48], [-11.0, 6.15, 29.29], [-10.25, 4.03, 26.61], [-8.47, 7.02, 26.79], [-4.84, 6.78, 37.58], [-6.56, 3.7, 37.62], [-2.22, 8.01, 34.95], [-5.73, 8.63, 34.96], [-4.84, 6.78, 32.2], [-6.57, 3.7, 32.2], [-2.32, 8.12, 29.44], [-5.84, 8.62, 29.53], [-4.77, 6.96, 26.92], [-6.49, 3.97, 26.62], [-11.85, 8.01, 37.58], [-10.12, 11.09, 37.62], [-9.23, 9.24, 34.95], [-12.74, 9.86, 34.96], [-11.85, 8.01, 32.2], [-10.13, 11.09, 32.2], [-9.27, 9.22, 29.41], [-12.71, 9.82, 29.53], [-11.72, 8.28, 26.61], [-10.04, 11.45, 26.79]], "largest_force_eV_per_A": 0.066}, "run_times": ["structure search with the learned potential PET-MAD and D3 (210 atoms): 823 s on 16 vCPUs (AMD EPYC).", "r²SCAN+rVV10 potentials and edges of a bulk crystal in our DFT code (8 atoms): 5 s on 16 vCPUs (AMD EPYC).", "HSE06 band edges of a bulk crystal in our DFT code (8 atoms): 10 s on 16 vCPUs (Intel Xeon).", "r²SCAN+rVV10 relaxation of a slab in our DFT code, 2 runs (160 to 210 atoms): 121 to 2,519 s each on 16 vCPUs (Intel Xeon).", "r²SCAN+rVV10 single point of a slab in our DFT code (210 atoms): 245 s on 60 vCPUs (Intel Xeon).", "r²SCAN+rVV10 single point of a slab in our DFT code (160 atoms): 554 s on 16 vCPUs (Intel Xeon).", "r²SCAN+rVV10 relaxation of a slab in our DFT code (50 atoms): 234 s on 16 vCPUs (Intel Xeon).", "r²SCAN+rVV10 single point of a slab in our DFT code (50 atoms): 233 s on 16 vCPUs (Intel Xeon)."]}